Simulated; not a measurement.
{"material": "Pnma HfSi(110) on P2₁3 FeSi(110)", "family": "metals on semiconductors and insulators", "design": {"substrate": "FeSi", "film": "HfSi", "fit": 1}, "method": "One abrupt interface between two stoichiometric slabs in vacuum, at 0 K, with the film strained to the substrate. Indices are on the axes of each space group's standard setting. Each crystal was relaxed beforehand in r²SCAN+rVV10 in VASP. The learned potential PET-MAD ranked its faces and endings, and with D3 chose the arrangement, and but for magnetic metals and some other magnets set the film's thinning and inner displacements and each slab's far face, which DFT holds as they are. r²SCAN+rVV10 in our DFT code (PAW, 480 eV, dipole correction) relaxed up to 6 Å on each side of the interface, and the same atoms of each slab alone, for up to three pairs of endings. The values are those of the pair with the highest work of separation less the cost of its two cuts, which is the potential's less what the bare slabs gain in DFT. Band edges are those of the unstrained bulk crystals in HSE06, plus any spin–orbit shift from r²SCAN in VASP, lined up by the atoms' potentials in each slab's middle, and followed to the interface along any field there.", "check_against_measurements": {"summary": "The barriers were compared with published measurements on 249 pairs, whatever face was measured and with a pair's two barriers related by its measured gap, and were 0.45 eV off for electrons and 0.53 for holes (root mean square), with the largest misses on wide gaps. Their differences between two substrates under one metal beat predicting none, though for electrons only narrowly without the gaps of over 5 eV, but those between two metals on one substrate didn't: they were 0.44 eV off against 0.38, though 70% of those measured at 0.2 eV or more had the right sign. The works were compared with those of 62 pairs, mostly from liquid drops on ceramics or glass and then raised by 28% (the median by which the solid metals' calculated surface energies exceed their liquids' measured surface tensions), and were 0.76 J/m² too high on average, most of all on nitrides, SiC and diamond, and their differences were worse than predicting none (1.04 against 0.54 J/m²). The dipole is unchecked. Where two metals' barriers were calculated to differ by 0.65 eV or more, the measured difference was typically a third of that, so a ranking of metals is the calculation's, and may not hold in real contacts. The 25 electron barriers that were calculated at 0.6 eV or less, with 1.5 eV or more for holes, were 0.5 eV too low on average. About a fifth of the library was added after this comparison: most of its magnets, ordered alloys and semimetals, every crystal of over 24 atoms, and those with Pr, Nd or a noble gas. Eleven electron barriers with those metals, seven of them Cr's, were then 0.77 eV off, or 0.43 without Cr on BN, which was 2.2 eV too low. Three more were stopped unfinished.", "properties": {"electron barrier": {"bar": "missed, with an error in a change of substrate of 0.63 eV, against a bar of 0.40 and 1.31 for predicting no change", "least_change_taken_as_resolved": "0.65 eV"}, "hole barrier": {"bar": "missed, with an error in a change of substrate of 0.80 eV, against a bar of 0.40 and 1.71 for predicting no change", "least_change_taken_as_resolved": "0.8 eV"}}, "failed": {"a barrier's change between two metals on one substrate": "an error of 0.44 eV, against a bar of 0.40 and 0.38 for predicting no change", "work of separation": "an error in a change of 1.04 J/m², against a bar of 0.45 and 0.54 for predicting no change"}}, "known_limit": "Against measurements of liquid metals on crystals with a gap, this method's works of separation did worse than predicting no change. They are those of ideal, clean faces, and can be many times the measured ones, above all on diamond, SiC and nitrides.", "warnings": ["FeSi is taken to have no magnetic order, and so has no spin here, whether or not r²SCAN would give it a moment.", "Nothing tests how far the two crystals would react in time, or whether this interface could be grown. Other faces, endings or oxygen contents can give very different values."], "caution": "Some of these results are doubtful; see the notes after them.", "substrate": {"formula": "FeSi", "space_group": "P2_13", "lattice_lengths_A": [4.399, 4.399, 4.399], "face": "(110)", "cells_in_the_ending": 1, "outer_planes_before_relaxing": "Si, FeSi at 0.6 Å, Fe₂ at 1.3 Å, FeSi at 2.1 Å", "on_the_relaxed_bare_face": "each element's outermost atom lies at a depth of 0.0 Å for Si and 0.6 Å for Fe", "hse06_gap_eV": 1.46, "r2scan_rvv10_gap_without_spin_orbit_coupling_eV": 0.33, "spin_orbit_coupling_included": false, "bare_ionisation_energy_eV": 5.96, "bare_electron_affinity_eV": 4.5}, "film": {"formula": "HfSi", "space_group": "Pnma", "lattice_lengths_A": [6.853, 3.761, 5.218], "face": "(110)", "cells_in_the_ending": 1, "outer_planes_before_relaxing": "Si, Hf at 0.4 Å, Hf at 0.9 Å, Si₂ at 1.5 Å (the cut goes through a plane of Si₂, and leaves it partly filled, with Si)", "on_the_relaxed_bare_face": "each element's outermost atom lies at a depth of 0.0 Å for Si and 0.6 Å for Hf", "note": "The lattice lengths are the unstrained crystal's, and the bare levels the strained film's.", "bare_work_function_eV": 4.08}, "fit": "2 cells of HfSi(110) on 3 of FeSi(110), with [1-10] along [1-11], in 82.1 Å² and 248 atoms; the film is strained by +3.2% and −2.5% in the plane and +0.0% along its normal", "values": {"electron_barrier_eV": 0.78, "hole_barrier_eV": 0.67, "work_of_separation_J_per_m2": 3.49, "shortest_distance_across_A": 2.24, "interface_dipole_eV": -1.2}, "standard_errors": {}, "definitions": {"electron_barrier_eV": "The substrate's conduction edge less the Fermi level.", "hole_barrier_eV": "The Fermi level less the substrate's valence edge.", "work_of_separation_J_per_m2": "The energy to part the interface into two relaxed slabs, with the film still strained.", "shortest_distance_across_A": "The shortest distance between an atom of the substrate and one of the film.", "interface_dipole_eV": "How far joining raises the film's levels against the substrate's, from where a common vacuum level puts them."}, "search": ["the learned potential PET-MAD, with D3's dispersion, relaxed 64 placings of 2 pairs of endings, and has a work of separation of 3.88 J/m² for this one", "FeSi ends, before relaxing and in one cell of its face, in Si, FeSi at 0.6 Å, Fe₂ at 1.3 Å, FeSi at 2.1 Å", "HfSi ends, before relaxing and in one cell of its face, in Si, Hf at 0.4 Å, Hf at 0.9 Å, Si₂ at 1.5 Å (the cut goes through a plane of Si₂, and leaves it partly filled, with Si)"], "other_endings": ["in the same DFT with HfSi ending in Hf, Si₂ at 0.6 Å, Hf at 1.2 Å, Hf at 1.6 Å, which ranks 0.11 J/m² behind: electron barrier 0.79 eV, hole barrier 0.67 eV, dipole −1.45 eV and work of separation 3.32 J/m², with a bare work function of 3.84 eV for HfSi and Si–Fe nearest across (its joined cell's furthest atom, of Si, moved 1.74 Å; less sure, for states deep in a bare slab's gap, a rearranged joined cell and the start of a reaction or of mixing)"], "bonding": "shortest distance across 2.24 Å (Si–Fe, the film's atom first); contacts within 1.17 times their covalent radii and 0.7 Å of both atoms' shortest: Si–Fe 8.5 per nm² at 2.24–2.73 Å, Si–Si 8.5 per nm² at 2.31–2.60 Å, Hf–Fe 11.0 per nm² at 2.44–3.22 Å, Hf–Si 11.0 per nm² at 2.73–2.97 Å", "structure": {"cell_A": [[4.399, 6.221, 0.0], [-8.797, 6.221, 0.0], [0.0, 0.0, 50.4]], "symbols": "Si Fe Si Fe Fe Fe Si Si Si Fe Si Fe Fe Fe Si Si Si Fe Si Fe Fe Fe Si Si Si Fe Si Fe Fe Fe Si Si Si Fe Si Fe Fe Fe Si Si Si Fe Si Fe Fe Fe Si Si Si Fe Si Fe Fe Fe Si Si Si Fe Si Fe Fe Fe Si Si Si Fe Si Fe Fe Fe Si Si Si Fe Si Fe Fe Fe Si Si Si Fe Si Fe Fe Fe Si Si Si Fe Si Fe Fe Fe Si Si Si Fe Si Fe Fe Fe Si Si Si Fe Si Fe Fe Fe Si Si Si Fe Si Fe Fe Fe Si Si Si Fe Si Fe Fe Fe Si Si Si Fe Si Fe Fe Fe Si Si Si Fe Si Fe Fe Fe Si Si Si Fe Si Fe Fe Fe Si Si Si Fe Si Fe Fe Fe Si Si Si Fe Si Fe Fe Fe Si Si Si Fe Si Fe Fe Fe Si Si Si Fe Si Fe Fe Fe Si Si Si Fe Si Fe Fe Fe Si Si Si Hf Hf Si Si Hf Hf Si Si Hf Hf Si Si Hf Hf Si Si Hf Hf Si Si Hf Hf Si Si Hf Hf Si Si Hf Hf Si Si Hf Hf Si Si Hf Hf Si Si Hf Hf Si Si Hf Hf Si Si Hf Hf Si Si Hf Hf Si", "substrate_atoms": 192, "positions_from_the_learned_potential_A": [[-1.74, 6.09, 7.12], [-3.93, 11.78, 7.7], [-2.65, 9.9, 7.72], [-0.47, 9.41, 8.35], [-2.67, 7.75, 8.51], [-6.1, 5.34, 9.26], [-0.42, 7.24, 9.03], [-3.99, 10.91, 9.78], [-1.79, 9.3, 10.16], [-3.92, 8.62, 10.72], [-2.6, 6.81, 10.73], [-0.49, 6.23, 11.44], [-2.69, 10.88, 11.61], [-1.71, 8.47, 12.28], [-4.8, 4.09, 12.29], [-4.0, 7.78, 12.85], [-1.8, 6.22, 13.27], [-3.9, 11.74, 13.83], [-2.6, 9.9, 13.83], [-0.5, 9.33, 14.54], [-2.7, 7.78, 14.69], [-6.1, 5.37, 15.39], [-0.4, 7.21, 15.39], [-4.0, 10.89, 15.96], [-1.8, 9.33, 16.38], [-3.9, 8.63, 16.94], [-2.6, 6.79, 16.94], [-0.5, 6.22, 17.65], [-2.7, 10.89, 17.8], [-1.7, 8.48, 18.5], [-4.8, 4.1, 18.5], [-4.0, 7.78, 19.07], [-1.8, 6.22, 19.49], [-3.9, 11.74, 20.05], [-2.6, 9.9, 20.05], [-0.5, 9.33, 20.76], [-2.7, 7.78, 20.91], [-6.1, 5.37, 21.61], [-0.4, 7.21, 21.61], [-4.0, 10.89, 22.18], [-1.8, 9.33, 22.6], [-3.9, 8.63, 23.16], [-2.6, 6.79, 23.16], [-0.5, 6.22, 23.87], [-2.7, 10.89, 24.02], [-1.7, 8.48, 24.72], [-4.8, 4.1, 24.72], [-4.0, 7.78, 25.29], [-1.8, 6.22, 25.71], [-3.91, 11.74, 26.28], [-2.6, 9.9, 26.27], [-0.49, 9.34, 26.95], [-2.7, 7.78, 27.13], [-6.1, 5.37, 27.81], [-0.41, 7.2, 27.8], [-4.0, 10.9, 28.41], [-1.79, 9.33, 28.78], [-3.9, 8.66, 29.39], [-2.62, 6.78, 29.42], [-4.84, 6.3, 30.09], [-2.64, 10.83, 30.24], [-1.69, 8.45, 30.9], [-4.72, 4.16, 30.96], [-6.39, 6.16, 31.75], [-6.14, 6.09, 7.12], [0.47, 5.55, 7.7], [1.75, 3.68, 7.72], [-4.87, 9.41, 8.35], [-7.07, 7.75, 8.51], [2.7, 5.34, 9.26], [-4.82, 7.24, 9.03], [0.41, 4.69, 9.78], [-6.19, 9.3, 10.16], [0.48, 2.4, 10.72], [-7.0, 6.81, 10.73], [-4.89, 6.23, 11.44], [1.71, 4.66, 11.61], [-6.11, 8.47, 12.28], [-4.8, 10.31, 12.29], [0.4, 1.56, 12.85], [-6.2, 6.22, 13.27], [0.5, 5.52, 13.83], [1.8, 3.68, 13.83], [-4.9, 9.33, 14.54], [-7.09, 7.78, 14.69], [2.7, 5.37, 15.39], [-4.8, 7.21, 15.39], [0.4, 4.67, 15.96], [-6.2, 9.33, 16.38], [0.5, 2.41, 16.94], [-7.0, 6.79, 16.94], [-4.9, 6.22, 17.65], [1.7, 4.67, 17.8], [-6.1, 8.48, 18.5], [-4.8, 10.32, 18.5], [0.4, 1.56, 19.07], [-6.2, 6.22, 19.49], [0.5, 5.52, 20.05], [1.8, 3.68, 20.05], [-4.9, 9.33, 20.76], [-7.09, 7.78, 20.91], [2.7, 5.37, 21.61], [-4.8, 7.21, 21.61], [0.4, 4.67, 22.18], [-6.2, 9.33, 22.6], [0.5, 2.41, 23.16], [-7.0, 6.79, 23.16], [-4.9, 6.22, 23.87], [1.7, 4.67, 24.02], [-6.1, 8.48, 24.72], [-4.8, 10.32, 24.72], [0.4, 1.56, 25.29], [-6.2, 6.22, 25.71], [0.49, 5.52, 26.26], [1.8, 3.68, 26.26], [-4.9, 9.34, 26.97], [-7.1, 7.77, 27.13], [2.67, 5.36, 27.81], [-4.8, 7.22, 27.84], [0.42, 4.69, 28.38], [-6.22, 9.36, 28.78], [0.48, 2.41, 29.36], [-7.04, 6.74, 29.34], [3.87, 6.27, 30.04], [1.68, 4.64, 30.28], [-6.17, 8.39, 30.83], [-4.83, 10.42, 30.92], [0.41, 1.47, 31.52], [2.65, 6.09, 7.12], [-3.93, 5.55, 7.7], [-2.65, 3.68, 7.72], [-0.47, 3.19, 8.35], [1.73, 7.75, 8.51], [-1.7, 5.34, 9.26], [-0.42, 1.02, 9.03], [-3.99, 4.69, 9.78], [-1.79, 3.08, 10.16], [0.48, 8.62, 10.72], [1.8, 6.81, 10.73], [3.91, 6.23, 11.44], [-2.69, 4.66, 11.61], [-1.71, 2.25, 12.28], [-0.4, 4.09, 12.29], [0.4, 7.78, 12.85], [2.6, 6.22, 13.27], [-3.9, 5.52, 13.83], [-2.6, 3.68, 13.83], [-0.5, 3.11, 14.54], [1.7, 7.78, 14.69], [-1.7, 5.37, 15.39], [-0.4, 0.99, 15.39], [-4.0, 4.67, 15.96], [-1.8, 3.11, 16.38], [0.5, 8.63, 16.94], [1.8, 6.79, 16.94], [3.9, 6.22, 17.65], [-2.7, 4.67, 17.8], [-1.7, 2.26, 18.5], [-0.4, 4.1, 18.5], [0.4, 7.78, 19.07], [2.6, 6.22, 19.49], [-3.9, 5.52, 20.05], [-2.6, 3.68, 20.05], [-0.5, 3.11, 20.76], [1.7, 7.78, 20.91], [-1.7, 5.37, 21.61], [-0.4, 0.99, 21.61], [-4.0, 4.67, 22.18], [-1.8, 3.11, 22.6], [0.5, 8.63, 23.16], [1.8, 6.79, 23.16], [3.9, 6.22, 23.87], [-2.7, 4.67, 24.02], [-1.7, 2.26, 24.72], [-0.4, 4.1, 24.72], [0.4, 7.78, 25.29], [2.6, 6.22, 25.71], [-3.9, 5.52, 26.27], [-2.6, 3.68, 26.26], [-0.49, 3.11, 26.96], [1.7, 7.77, 27.12], [-1.7, 5.37, 27.82], [-0.41, 0.98, 27.82], [-4.0, 4.68, 28.38], [-1.8, 3.06, 28.76], [0.5, 8.64, 29.31], [1.79, 6.78, 29.42], [-0.52, 6.25, 30.08], [-2.69, 4.6, 30.17], [-1.74, 2.24, 30.99], [-0.53, 4.03, 30.7], [0.52, 7.94, 31.39], [-1.56, 5.73, 43.28], [-3.39, 7.81, 42.66], [-3.93, 4.76, 42.16], [-5.76, 6.79, 42.07], [-1.01, 8.83, 41.72], [-2.8, 11.02, 41.1], [-1.1, 6.31, 40.64], [-2.92, 8.54, 40.21], [-2.61, 4.26, 39.93], [-4.35, 6.42, 39.54], [-0.55, 9.51, 39.02], [-6.64, 5.43, 38.57], [-1.96, 7.39, 38.3], [-3.79, 9.61, 37.89], [-2.14, 4.9, 37.36], [-3.95, 7.1, 36.94], [-3.65, 2.86, 36.63], [-5.36, 4.99, 36.24], [-1.6, 8.11, 35.78], [-3.3, 10.25, 35.36], [-2.98, 5.94, 35.01], [-4.73, 8.17, 34.55], [-3.2, 3.43, 33.95], [-4.91, 5.62, 33.65], [-0.48, 7.6, 33.49], [-2.14, 9.77, 33.01], [-2.46, 6.13, 32.25], [-4.08, 8.05, 31.6], [-5.96, 8.84, 43.28], [1.0, 4.7, 42.66], [0.47, 1.65, 42.16], [-1.36, 3.68, 42.07], [3.39, 5.72, 41.72], [1.6, 7.91, 41.1], [-5.5, 9.42, 40.64], [1.48, 5.43, 40.21], [-7.01, 7.37, 39.93], [0.05, 3.31, 39.54], [3.85, 6.4, 39.02], [-2.25, 2.32, 38.57], [2.43, 4.28, 38.3], [0.61, 6.5, 37.89], [-6.5, 8.0, 37.39], [0.44, 3.99, 36.99], [-8.06, 5.99, 36.69], [-0.98, 1.9, 36.17], [2.84, 5.01, 35.76], [1.12, 7.13, 35.28], [1.43, 2.85, 35.14], [-0.4, 5.06, 34.65], [-7.53, 6.63, 34.15], [-0.61, 2.69, 33.37], [-4.62, 10.76, 33.43], [2.55, 6.65, 32.95], [1.85, 3.59, 32.71], [0.3, 5.66, 32.12]], "relaxed_positions_A": [[-1.74, 6.09, 7.12], [-3.93, 11.78, 7.7], [-2.65, 9.9, 7.72], [-0.47, 9.41, 8.35], [-2.67, 7.75, 8.51], [-6.1, 5.34, 9.26], [-0.42, 7.24, 9.03], [-3.99, 10.91, 9.78], [-1.79, 9.3, 10.16], [-3.92, 8.62, 10.72], [-2.6, 6.81, 10.73], [-0.49, 6.23, 11.44], [-2.69, 10.88, 11.61], [-1.71, 8.47, 12.28], [-4.8, 4.09, 12.29], [-4.0, 7.78, 12.85], [-1.8, 6.22, 13.27], [-3.9, 11.74, 13.83], [-2.6, 9.9, 13.83], [-0.5, 9.33, 14.54], [-2.7, 7.78, 14.69], [-6.1, 5.37, 15.39], [-0.4, 7.21, 15.39], [-4.0, 10.89, 15.96], [-1.8, 9.33, 16.38], [-3.9, 8.63, 16.94], [-2.6, 6.79, 16.94], [-0.5, 6.22, 17.65], [-2.7, 10.89, 17.8], [-1.7, 8.48, 18.5], [-4.8, 4.1, 18.5], [-4.0, 7.78, 19.07], [-1.8, 6.22, 19.49], [-3.9, 11.74, 20.05], [-2.6, 9.9, 20.05], [-0.5, 9.33, 20.76], [-2.7, 7.78, 20.91], [-6.1, 5.37, 21.61], [-0.4, 7.21, 21.61], [-4.0, 10.89, 22.18], [-1.8, 9.33, 22.6], [-3.9, 8.63, 23.16], [-2.6, 6.79, 23.16], [-0.5, 6.22, 23.87], [-2.7, 10.89, 24.02], [-1.7, 8.48, 24.72], [-4.8, 4.1, 24.72], [-4.0, 7.78, 25.29], [-1.8, 6.22, 25.71], [-3.9, 11.74, 26.28], [-2.6, 9.9, 26.28], [-0.5, 9.33, 26.96], [-2.7, 7.77, 27.13], [-6.1, 5.37, 27.82], [-0.41, 7.2, 27.82], [-4.0, 10.9, 28.42], [-1.78, 9.31, 28.8], [-3.9, 8.65, 29.41], [-2.63, 6.77, 29.44], [-4.87, 6.29, 30.12], [-2.64, 10.82, 30.25], [-1.66, 8.44, 30.96], [-4.76, 4.13, 30.91], [-6.43, 6.16, 31.77], [-6.14, 6.09, 7.12], [0.47, 5.55, 7.7], [1.75, 3.68, 7.72], [-4.87, 9.41, 8.35], [-7.07, 7.75, 8.51], [2.7, 5.34, 9.26], [-4.82, 7.24, 9.03], [0.41, 4.69, 9.78], [-6.19, 9.3, 10.16], [0.48, 2.4, 10.72], [-7.0, 6.81, 10.73], [-4.89, 6.23, 11.44], [1.71, 4.66, 11.61], [-6.11, 8.47, 12.28], [-4.8, 10.31, 12.29], [0.4, 1.56, 12.85], [-6.2, 6.22, 13.27], [0.5, 5.52, 13.83], [1.8, 3.68, 13.83], [-4.9, 9.33, 14.54], [-7.09, 7.78, 14.69], [2.7, 5.37, 15.39], [-4.8, 7.21, 15.39], [0.4, 4.67, 15.96], [-6.2, 9.33, 16.38], [0.5, 2.41, 16.94], [-7.0, 6.79, 16.94], [-4.9, 6.22, 17.65], [1.7, 4.67, 17.8], [-6.1, 8.48, 18.5], [-4.8, 10.32, 18.5], [0.4, 1.56, 19.07], [-6.2, 6.22, 19.49], [0.5, 5.52, 20.05], [1.8, 3.68, 20.05], [-4.9, 9.33, 20.76], [-7.09, 7.78, 20.91], [2.7, 5.37, 21.61], [-4.8, 7.21, 21.61], [0.4, 4.67, 22.18], [-6.2, 9.33, 22.6], [0.5, 2.41, 23.16], [-7.0, 6.79, 23.16], [-4.9, 6.22, 23.87], [1.7, 4.67, 24.02], [-6.1, 8.48, 24.72], [-4.8, 10.32, 24.72], [0.4, 1.56, 25.29], [-6.2, 6.22, 25.71], [0.5, 5.52, 26.27], [1.8, 3.68, 26.27], [-4.89, 9.33, 26.98], [-7.09, 7.77, 27.12], [2.68, 5.36, 27.82], [-4.8, 7.22, 27.85], [0.42, 4.69, 28.39], [-6.21, 9.35, 28.8], [0.48, 2.42, 29.38], [-7.04, 6.74, 29.35], [3.89, 6.26, 30.07], [1.67, 4.65, 30.3], [-6.16, 8.41, 30.85], [-4.82, 10.43, 30.97], [0.41, 1.47, 31.56], [2.65, 6.09, 7.12], [-3.93, 5.55, 7.7], [-2.65, 3.68, 7.72], [-0.47, 3.19, 8.35], [1.73, 7.75, 8.51], [-1.7, 5.34, 9.26], [-0.42, 1.02, 9.03], [-3.99, 4.69, 9.78], [-1.79, 3.08, 10.16], [0.48, 8.62, 10.72], [1.8, 6.81, 10.73], [3.91, 6.23, 11.44], [-2.69, 4.66, 11.61], [-1.71, 2.25, 12.28], [-0.4, 4.09, 12.29], [0.4, 7.78, 12.85], [2.6, 6.22, 13.27], [-3.9, 5.52, 13.83], [-2.6, 3.68, 13.83], [-0.5, 3.11, 14.54], [1.7, 7.78, 14.69], [-1.7, 5.37, 15.39], [-0.4, 0.99, 15.39], [-4.0, 4.67, 15.96], [-1.8, 3.11, 16.38], [0.5, 8.63, 16.94], [1.8, 6.79, 16.94], [3.9, 6.22, 17.65], [-2.7, 4.67, 17.8], [-1.7, 2.26, 18.5], [-0.4, 4.1, 18.5], [0.4, 7.78, 19.07], [2.6, 6.22, 19.49], [-3.9, 5.52, 20.05], [-2.6, 3.68, 20.05], [-0.5, 3.11, 20.76], [1.7, 7.78, 20.91], [-1.7, 5.37, 21.61], [-0.4, 0.99, 21.61], [-4.0, 4.67, 22.18], [-1.8, 3.11, 22.6], [0.5, 8.63, 23.16], [1.8, 6.79, 23.16], [3.9, 6.22, 23.87], [-2.7, 4.67, 24.02], [-1.7, 2.26, 24.72], [-0.4, 4.1, 24.72], [0.4, 7.78, 25.29], [2.6, 6.22, 25.71], [-3.9, 5.52, 26.27], [-2.6, 3.68, 26.27], [-0.49, 3.11, 26.96], [1.7, 7.77, 27.12], [-1.71, 5.36, 27.82], [-0.4, 0.97, 27.84], [-4.0, 4.68, 28.38], [-1.81, 3.07, 28.77], [0.5, 8.63, 29.33], [1.8, 6.77, 29.42], [-0.53, 6.25, 30.09], [-2.7, 4.6, 30.19], [-1.72, 2.24, 31.02], [-0.54, 4.06, 30.7], [0.56, 7.92, 31.41], [-1.52, 5.78, 43.36], [-3.35, 7.86, 42.74], [-3.89, 4.82, 42.24], [-5.72, 6.84, 42.16], [-0.97, 8.89, 41.81], [-2.76, 11.07, 41.18], [-1.06, 6.37, 40.72], [-2.87, 8.59, 40.29], [-2.57, 4.32, 40.01], [-4.31, 6.47, 39.62], [-0.51, 9.57, 39.1], [-6.6, 5.48, 38.66], [-1.92, 7.45, 38.38], [-3.75, 9.66, 37.97], [-2.13, 4.95, 37.42], [-3.93, 7.15, 37.02], [-3.65, 2.9, 36.7], [-5.36, 5.04, 36.3], [-1.58, 8.13, 35.83], [-3.28, 10.26, 35.42], [-2.96, 5.97, 35.05], [-4.74, 8.19, 34.65], [-3.21, 3.46, 34.04], [-4.94, 5.66, 33.71], [-0.53, 7.65, 33.47], [-2.19, 9.8, 33.03], [-2.48, 6.1, 32.28], [-4.09, 8.02, 31.63], [-5.92, 8.89, 43.36], [1.05, 4.75, 42.74], [0.51, 1.71, 42.24], [-1.32, 3.73, 42.16], [3.43, 5.78, 41.81], [1.64, 7.96, 41.18], [-5.45, 9.48, 40.72], [1.52, 5.48, 40.29], [-6.97, 7.43, 40.01], [0.09, 3.36, 39.62], [3.89, 6.46, 39.1], [-2.2, 2.37, 38.66], [2.47, 4.34, 38.38], [0.65, 6.55, 37.97], [-6.51, 8.06, 37.46], [0.45, 4.04, 37.05], [-8.05, 6.02, 36.76], [-0.98, 1.94, 36.23], [2.85, 5.03, 35.82], [1.12, 7.16, 35.32], [1.41, 2.89, 35.18], [-0.37, 5.07, 34.67], [-7.55, 6.65, 34.21], [-0.59, 2.69, 33.47], [-4.61, 10.78, 33.47], [2.56, 6.67, 32.97], [1.89, 3.56, 32.73], [0.31, 5.65, 32.15]], "largest_force_eV_per_A": 0.033}, "notes_on_the_results": {"warnings": ["Alone, the slab of FeSi has states deep in its gap, as a face that isn't fully reconstructed does. Its bare levels, the dipole and the work may therefore be far from a real surface's, and so may the line-up where the crystals hardly bond.", "The joined cell has rearranged, moving an atom of Si in FeSi by 2.9 Å, and another search could end elsewhere."]}, "run_times": ["structure search with the learned potential PET-MAD and D3 (248 atoms): 700 s on 16 vCPUs (Intel Xeon).", "r²SCAN+rVV10 potentials and edges of a bulk crystal in our DFT code (8 atoms): 6 s on 16 vCPUs (AMD EPYC).", "HSE06 band edges of a bulk crystal in our DFT code (8 atoms): 10 s on 16 vCPUs (AMD EPYC).", "r²SCAN+rVV10 relaxation of a slab in our DFT code, 5 runs (56 to 248 atoms): 76 to 1,526 s each on 16 vCPUs (Intel Xeon).", "r²SCAN+rVV10 single point of a slab in our DFT code, 2 runs (248 atoms): 514 to 594 s each on 60 vCPUs (Intel Xeon).", "r²SCAN+rVV10 single point of a slab in our DFT code, 3 runs (56 to 192 atoms): 42 to 539 s each on 16 vCPUs (Intel Xeon)."]}